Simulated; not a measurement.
{"formula": "Ti6AgBi2", "space_group": "P-62m", "property": "a calculation that gave no result", "of": {"calculation": "magnetocrystalline anisotropy", "settings": {"functional": "r2SCAN", "self-consistent": false}}, "method": {"name": "magnetocrystalline anisotropy, for the crystal as relaxed in r²SCAN", "program": "dft"}, "caution": "The crystal's structure or ground state is in some doubt; see the notes after the results.", "structure": {"cell": {"a": 7.401, "c": 3.657}, "sites": [["Ti", "3f", 0.3956, 0, 0], ["Ti", "3g", 0.752, 0, 0.5], ["Ag", "1a", 0, 0, 0], ["Bi", "2d", "1/3", "2/3", 0.5]], "relaxed_in": "r²SCAN", "starting_structure": "a guess, made by putting other elements into a known structure and scaling its cell"}, "ground_state": {"method": "r²SCAN", "program": "dft", "energy_above_hull_meV_per_atom": 143, "magnetic_order": "antiferromagnetic", "kind_of_order_is_decided_in_this_method": false}, "notes_on_the_results": {"notes": ["The anisotropy is not settled, since the spins' response to spin–orbit coupling could not be solved.", "The remaining notes are on the crystal's structure and ground state.", "The magnetic order is undecided, since the lowest states are too close to rank with confidence. DFT often gives a metal weak moments that the real one lacks, so this one's may not be real."]}, "run_times": {"this_calculation": ["r²SCAN single point with force-theorem magnetic anisotropy, stopped by an error (18 atoms, 150 k-points, spin-polarised): 6.3 min on 16 vCPUs (Intel Xeon)."]}}